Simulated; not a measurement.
{"material": "C2/m TaTe₂(20-1) on R-3m B₆O(0001)", "family": "metals on semiconductors and insulators", "design": {"substrate": "B6O", "film": "TaTe2", "fit": 1}, "method": "One abrupt interface between two stoichiometric slabs in vacuum, at 0 K, with the film strained to the substrate. Indices are on the axes of each space group's standard setting. Each crystal was relaxed beforehand in r²SCAN+rVV10 in VASP. The learned potential PET-MAD ranked its faces and endings, and with D3 chose the arrangement, and but for magnetic metals and some other magnets set the film's thinning and inner displacements and each slab's far face, which DFT holds as they are. r²SCAN+rVV10 in our DFT code (PAW, 480 eV, dipole correction) relaxed up to 6 Å on each side of the interface, and the same atoms of each slab alone, for up to three pairs of endings. The values are those of the pair with the highest work of separation less the cost of its two cuts, which is the potential's less what the bare slabs gain in DFT. Band edges are those of the unstrained bulk crystals in HSE06, plus any spin–orbit shift from r²SCAN in VASP, lined up by the atoms' potentials in each slab's middle, and followed to the interface along any field there.", "check_against_measurements": {"summary": "The barriers were compared with published measurements on 249 pairs, whatever face was measured and with a pair's two barriers related by its measured gap, and were 0.45 eV off for electrons and 0.53 for holes (root mean square), with the largest misses on wide gaps. Their differences between two substrates under one metal beat predicting none, though for electrons only narrowly without the gaps of over 5 eV, but those between two metals on one substrate didn't: they were 0.44 eV off against 0.38, though 70% of those measured at 0.2 eV or more had the right sign. The works were compared with those of 62 pairs, mostly from liquid drops on ceramics or glass and then raised by 28% (the median by which the solid metals' calculated surface energies exceed their liquids' measured surface tensions), and were 0.76 J/m² too high on average, most of all on nitrides, SiC and diamond, and their differences were worse than predicting none (1.04 against 0.54 J/m²). The dipole is unchecked. Where two metals' barriers were calculated to differ by 0.65 eV or more, the measured difference was typically a third of that, so a ranking of metals is the calculation's, and may not hold in real contacts. The 25 electron barriers that were calculated at 0.6 eV or less, with 1.5 eV or more for holes, were 0.5 eV too low on average. About a fifth of the library was added after this comparison: most of its magnets, ordered alloys and semimetals, every crystal of over 24 atoms, and those with Pr, Nd or a noble gas. Eleven electron barriers with those metals, seven of them Cr's, were then 0.77 eV off, or 0.43 without Cr on BN, which was 2.2 eV too low. Three more were stopped unfinished.", "properties": {"electron barrier": {"bar": "missed, with an error in a change of substrate of 0.63 eV, against a bar of 0.40 and 1.31 for predicting no change", "least_change_taken_as_resolved": "0.65 eV"}, "hole barrier": {"bar": "missed, with an error in a change of substrate of 0.80 eV, against a bar of 0.40 and 1.71 for predicting no change", "least_change_taken_as_resolved": "0.8 eV"}}, "failed": {"a barrier's change between two metals on one substrate": "an error of 0.44 eV, against a bar of 0.40 and 0.38 for predicting no change", "work of separation": "an error in a change of 1.04 J/m², against a bar of 0.45 and 0.54 for predicting no change"}}, "known_limit": "Against measurements of liquid metals on crystals with a gap, this method's works of separation did worse than predicting no change. They are those of ideal, clean faces, and can be many times the measured ones, above all on diamond, SiC and nitrides.", "warnings": ["Nothing tests how far the two crystals would react in time, or whether this interface could be grown. Other faces, endings or oxygen contents can give very different values."], "caution": "Some of these results are doubtful; see the notes after them.", "substrate": {"formula": "B6O", "space_group": "R-3m", "lattice_lengths_A": [5.373, 5.373, 12.259], "face": "(0001)", "cells_in_the_ending": 1, "outer_planes_before_relaxing": "B₃, B₃O at 1.0 Å, B₃O at 1.8 Å, B₃ at 2.8 Å", "on_the_relaxed_bare_face": "each element's outermost atom lies at a depth of 0.0 Å for B and 0.8 Å for O", "hse06_gap_eV": 2.8, "r2scan_rvv10_gap_without_spin_orbit_coupling_eV": 2.11, "spin_orbit_coupling_included": false, "bare_ionisation_energy_eV": 7.45, "bare_electron_affinity_eV": 4.65}, "film": {"formula": "TaTe2", "space_group": "C2/m", "lattice_lengths_A": [14.91, 3.671, 9.456], "face": "(20-1)", "cells_in_the_ending": 1, "outer_planes_before_relaxing": "Te₂, Te at 0.6 Å, Ta₃ at 2.0 Å", "on_the_relaxed_bare_face": "each element's outermost atom lies at a depth of 0.0 Å for Te and 2.0 Å for Ta", "note": "The lattice lengths are the unstrained crystal's, and the bare levels the strained film's.", "bare_work_function_eV": 4.92}, "fit": "3 cells of TaTe₂(20-1) on 4 of B₆O(0001), with [132] along [11-20], in 100.0 Å² and 278 atoms; the film is strained by −2.4% and −3.8% in the plane and +2.6% along its normal", "values": {"electron_barrier_eV": -0.03, "hole_barrier_eV": 2.83, "work_of_separation_J_per_m2": 0.92, "shortest_distance_across_A": 2.32, "interface_dipole_eV": 0.29}, "standard_errors": {"electron_barrier_eV": 0.2, "hole_barrier_eV": 0.2, "interface_dipole_eV": 0.2}, "definitions": {"electron_barrier_eV": "The substrate's conduction edge less the Fermi level.", "hole_barrier_eV": "The Fermi level less the substrate's valence edge.", "work_of_separation_J_per_m2": "The energy to part the interface into two relaxed slabs, with the film still strained.", "shortest_distance_across_A": "The shortest distance between an atom of the substrate and one of the film.", "interface_dipole_eV": "How far joining raises the film's levels against the substrate's, from where a common vacuum level puts them.", "standard_errors": "Rough allowances for tied endings, a field in a slab, charge in r²SCAN's bands or a semimetal's gap on the k-mesh. They aren't statistical, and leave out the method's own error."}, "search": ["the learned potential PET-MAD, with D3's dispersion, relaxed 32 placings, and has a work of separation of 1.36 J/m² for this one", "B₆O ends, before relaxing and in one cell of its face, in B₃, B₃O at 1.0 Å, B₃O at 1.8 Å, B₃ at 2.8 Å", "TaTe₂ ends, before relaxing and in one cell of its face, in Te₂, Te at 0.6 Å, Ta₃ at 2.0 Å"], "other_endings": [], "bonding": "shortest distance across 2.32 Å (Te–B, the film's atom first); contacts within 1.17 times their covalent radii and 0.7 Å of both atoms' shortest: Te–B 10.0 per nm² at 2.32–2.55 Å", "structure": {"cell_A": [[10.745, 0.0, 0.0], [-5.373, 9.306, 0.0], [0.0, 0.0, 40.96]], "symbols": "B B B O B B B B B B O B B B B B B O B B B B B B O B B B B B B O B B B B B B O B B B B B B O B B B B B B O B B B B B B O B B B B B B O B B B B B B O B B B B B B O B B B B B B O B B B B B B O B B B B B B O B B B B B B O B B B B B B O B B B B B B O B B B B B B O B B B B B B O B B B B B B O B B B B B B O B B B B B B O B B B B B B O B B B B B B O B B B B B B O B B B B B B O B B B B B B O B B B B B B O B B B B B B O B B B B B B O B B B B B B O B B B Te Te Te Ta Ta Ta Te Te Te Te Te Te Ta Ta Ta Te Te Te Te Te Te Ta Ta Ta Te Te Te Te Te Te Ta Ta Ta Te Te Te Te Te Te Ta Ta Ta Te Te Te Te Te Te Ta Ta Ta Te Te Te", "substrate_atoms": 224, "positions_from_the_learned_potential_A": [[2.69, 2.49, 6.52], [1.87, 1.08, 6.52], [3.5, 1.08, 6.52], [0.0, 3.1, 7.27], [0.0, 4.55, 7.48], [-1.26, 2.38, 7.48], [1.26, 2.38, 7.48], [2.69, 3.2, 8.14], [1.26, 0.73, 8.14], [4.12, 0.73, 8.14], [0.0, 0.0, 8.43], [2.69, 0.53, 9.17], [3.57, 2.06, 9.17], [1.8, 2.06, 9.17], [0.0, 4.13, 10.48], [-0.89, 2.59, 10.48], [0.89, 2.59, 10.48], [0.0, 0.0, 11.31], [0.0, 1.47, 11.54], [1.41, 3.92, 11.54], [-1.41, 3.92, 11.54], [2.69, 0.08, 12.18], [3.96, 2.29, 12.18], [1.41, 2.29, 12.18], [2.69, 1.55, 12.41], [0.0, 2.07, 13.24], [0.89, 3.62, 13.24], [-0.89, 3.62, 13.24], [0.0, 1.03, 14.57], [1.8, 4.14, 14.57], [-1.8, 4.14, 14.57], [2.69, 1.55, 15.4], [2.69, 3.02, 15.62], [1.41, 0.82, 15.62], [3.96, 0.82, 15.62], [0.0, 1.63, 16.27], [1.27, 3.84, 16.27], [-1.27, 3.84, 16.27], [0.0, 3.1, 16.5], [2.68, 3.64, 17.33], [0.87, 0.53, 17.32], [4.48, 0.52, 17.3], [2.65, 2.62, 18.67], [1.76, 1.09, 18.63], [3.54, 1.09, 18.57], [-0.01, 3.09, 19.7], [0.0, 4.57, 19.8], [-1.3, 2.35, 19.84], [1.28, 2.37, 19.79], [2.72, 3.18, 20.41], [1.27, 0.71, 20.33], [4.09, 0.69, 20.16], [-0.0, 0.02, 20.6], [2.75, 0.37, 21.24], [3.67, 1.88, 21.34], [1.94, 1.91, 21.46], [0.0, 7.15, 6.52], [-0.82, 5.73, 6.52], [0.81, 5.73, 6.52], [-2.69, 7.76, 7.27], [-2.69, 9.21, 7.48], [-3.94, 7.03, 7.48], [-1.43, 7.03, 7.48], [-0.0, 7.86, 8.14], [-1.43, 5.38, 8.14], [1.43, 5.38, 8.14], [-2.69, 4.65, 8.43], [0.0, 5.19, 9.17], [0.88, 6.71, 9.17], [-0.88, 6.71, 9.17], [-2.69, 8.78, 10.48], [-3.58, 7.24, 10.48], [-1.8, 7.24, 10.48], [-2.69, 4.65, 11.31], [-2.69, 6.12, 11.54], [-1.27, 8.57, 11.54], [-4.1, 8.57, 11.54], [0.0, 4.73, 12.18], [1.27, 6.94, 12.18], [-1.27, 6.94, 12.18], [0.0, 6.2, 12.41], [-2.69, 6.73, 13.24], [-1.8, 8.27, 13.24], [-3.58, 8.27, 13.24], [-2.69, 5.68, 14.57], [-0.89, 8.79, 14.57], [-4.48, 8.79, 14.57], [0.0, 6.2, 15.4], [0.0, 7.68, 15.62], [-1.27, 5.47, 15.62], [1.27, 5.47, 15.62], [-2.69, 6.28, 16.27], [-1.41, 8.49, 16.27], [-3.96, 8.49, 16.27], [-2.69, 7.75, 16.5], [0.01, 8.27, 17.3], [-1.79, 5.15, 17.32], [1.8, 5.15, 17.33], [0.02, 7.17, 18.57], [-0.87, 5.63, 18.63], [0.91, 5.64, 18.67], [-2.68, 7.76, 19.22], [-2.7, 9.21, 19.54], [-3.93, 7.04, 19.56], [-1.43, 7.01, 19.54], [-0.04, 7.86, 20.16], [-1.44, 5.4, 20.34], [1.42, 5.43, 20.42], [-2.67, 4.64, 20.6], [-0.06, 5.39, 21.48], [0.78, 6.89, 21.34], [-0.99, 6.85, 21.25], [8.06, 2.49, 6.52], [7.24, 1.08, 6.52], [8.87, 1.08, 6.52], [5.37, 3.1, 7.27], [5.37, 4.55, 7.48], [4.12, 2.38, 7.48], [6.63, 2.38, 7.48], [8.06, 3.2, 8.14], [6.63, 0.73, 8.14], [9.49, 0.73, 8.14], [5.37, 0.0, 8.43], [8.06, 0.53, 9.17], [8.94, 2.06, 9.17], [7.18, 2.06, 9.17], [5.37, 4.13, 10.48], [4.48, 2.59, 10.48], [6.26, 2.59, 10.48], [5.37, 0.0, 11.31], [5.37, 1.47, 11.54], [6.78, 3.92, 11.54], [3.96, 3.92, 11.54], [8.06, 0.08, 12.18], [9.33, 2.29, 12.18], [6.78, 2.29, 12.18], [8.06, 1.55, 12.41], [5.37, 2.07, 13.24], [6.26, 3.62, 13.24], [4.48, 3.62, 13.24], [5.37, 1.03, 14.57], [7.17, 4.14, 14.57], [3.58, 4.14, 14.57], [8.06, 1.55, 15.4], [8.06, 3.02, 15.62], [6.78, 0.82, 15.62], [9.33, 0.82, 15.62], [5.37, 1.63, 16.27], [6.65, 3.84, 16.27], [4.1, 3.84, 16.27], [5.37, 3.1, 16.5], [8.07, 3.63, 17.34], [6.27, 0.52, 17.31], [9.86, 0.52, 17.34], [8.09, 2.59, 18.69], [7.2, 1.06, 18.6], [8.97, 1.06, 18.69], [5.36, 3.12, 19.46], [5.39, 4.59, 19.75], [4.1, 2.38, 19.66], [6.63, 2.37, 19.66], [8.01, 3.15, 20.44], [6.6, 0.71, 20.2], [9.42, 0.71, 20.44], [-0.03, 9.29, 20.33], [7.88, 0.42, 21.35], [8.69, 1.92, 21.61], [6.99, 1.97, 21.34], [5.37, 7.15, 6.52], [4.56, 5.73, 6.52], [6.19, 5.73, 6.52], [2.69, 7.76, 7.27], [2.69, 9.21, 7.48], [1.43, 7.03, 7.48], [3.94, 7.03, 7.48], [5.37, 7.86, 8.14], [3.94, 5.38, 8.14], [6.8, 5.38, 8.14], [2.69, 4.65, 8.43], [5.37, 5.19, 9.17], [6.26, 6.71, 9.17], [4.49, 6.71, 9.17], [2.69, 8.78, 10.48], [1.8, 7.24, 10.48], [3.58, 7.24, 10.48], [2.69, 4.65, 11.31], [2.69, 6.12, 11.54], [4.1, 8.57, 11.54], [1.27, 8.57, 11.54], [5.37, 4.73, 12.18], [6.65, 6.94, 12.18], [4.1, 6.94, 12.18], [5.37, 6.2, 12.41], [2.69, 6.73, 13.24], [3.58, 8.27, 13.24], [1.8, 8.27, 13.24], [2.69, 5.68, 14.57], [4.48, 8.79, 14.57], [0.89, 8.79, 14.57], [5.37, 6.2, 15.4], [5.37, 7.68, 15.62], [4.1, 5.47, 15.62], [6.65, 5.47, 15.62], [2.69, 6.28, 16.27], [3.96, 8.49, 16.27], [1.41, 8.49, 16.27], [2.69, 7.75, 16.5], [5.36, 8.28, 17.32], [3.57, 5.17, 17.35], [7.16, 5.16, 17.32], [5.35, 7.23, 18.63], [4.48, 5.69, 18.7], [6.24, 5.68, 18.63], [2.7, 7.74, 19.47], [2.68, 9.21, 19.66], [1.42, 7.01, 19.66], [3.99, 7.03, 19.76], [5.42, 7.88, 20.31], [4.02, 5.42, 20.45], [6.85, 5.41, 20.31], [2.71, 4.67, 20.66], [5.58, 5.35, 21.49], [6.46, 6.83, 21.24], [4.74, 6.82, 21.49], [1.33, 5.95, 34.44], [4.82, 5.89, 34.38], [-4.07, 9.04, 33.94], [1.69, 4.09, 32.47], [3.09, 6.96, 32.4], [6.29, 6.74, 32.34], [-2.29, 8.0, 30.9], [3.18, 4.95, 30.42], [4.85, 7.98, 30.37], [-4.01, 9.0, 27.42], [1.29, 5.98, 27.4], [4.93, 5.97, 26.7], [-3.53, 7.29, 25.29], [-0.49, 7.11, 25.51], [2.58, 6.93, 25.27], [4.86, 7.93, 23.85], [-2.6, 7.81, 22.58], [3.16, 4.92, 23.58], [-0.46, 9.05, 34.44], [3.02, 8.99, 34.38], [-0.48, 2.83, 33.94], [-0.1, 7.19, 32.47], [6.67, 0.76, 32.4], [9.87, 0.54, 32.34], [1.29, 1.79, 30.9], [1.39, 8.05, 30.42], [8.43, 1.78, 30.37], [-0.39, 2.88, 27.44], [-0.41, 9.1, 27.42], [3.1, 9.16, 26.77], [-0.01, 0.99, 25.47], [3.19, 0.77, 25.54], [6.15, 0.48, 25.07], [8.59, 1.87, 23.93], [1.57, 1.91, 23.6], [1.64, 8.19, 22.93], [3.12, 2.85, 34.44], [6.61, 2.79, 34.38], [-2.27, 5.94, 33.94], [3.48, 0.99, 32.47], [4.88, 3.86, 32.4], [8.08, 3.64, 32.34], [-0.5, 4.9, 30.9], [4.97, 1.84, 30.42], [6.64, 4.88, 30.37], [-2.29, 6.01, 27.41], [3.16, 2.82, 27.46], [6.8, 2.78, 26.78], [-1.82, 4.16, 25.48], [1.41, 3.85, 25.53], [4.62, 3.46, 25.29], [6.62, 4.91, 23.86], [-0.21, 5.09, 23.64], [5.22, 2.01, 22.93]], "relaxed_positions_A": [[2.69, 2.49, 6.52], [1.87, 1.08, 6.52], [3.5, 1.08, 6.52], [0.0, 3.1, 7.27], [0.0, 4.55, 7.48], [-1.26, 2.38, 7.48], [1.26, 2.38, 7.48], [2.69, 3.2, 8.14], [1.26, 0.73, 8.14], [4.12, 0.73, 8.14], [0.0, 0.0, 8.43], [2.69, 0.53, 9.17], [3.57, 2.06, 9.17], [1.8, 2.06, 9.17], [0.0, 4.13, 10.48], [-0.89, 2.59, 10.48], [0.89, 2.59, 10.48], [0.0, 0.0, 11.31], [0.0, 1.47, 11.54], [1.41, 3.92, 11.54], [-1.41, 3.92, 11.54], [2.69, 0.08, 12.18], [3.96, 2.29, 12.18], [1.41, 2.29, 12.18], [2.69, 1.55, 12.41], [0.0, 2.07, 13.24], [0.89, 3.62, 13.24], [-0.89, 3.62, 13.24], [0.0, 1.03, 14.57], [1.8, 4.14, 14.57], [-1.8, 4.14, 14.57], [2.69, 1.55, 15.4], [2.69, 3.02, 15.62], [1.41, 0.82, 15.62], [3.96, 0.82, 15.62], [0.0, 1.63, 16.27], [1.27, 3.84, 16.27], [-1.27, 3.84, 16.27], [0.0, 3.1, 16.5], [2.68, 3.63, 17.33], [0.88, 0.52, 17.32], [4.48, 0.52, 17.31], [2.66, 2.61, 18.68], [1.77, 1.07, 18.65], [3.55, 1.07, 18.6], [-0.01, 3.09, 19.67], [0.01, 4.58, 19.82], [-1.29, 2.36, 19.87], [1.28, 2.37, 19.8], [2.72, 3.17, 20.43], [1.28, 0.71, 20.36], [4.1, 0.7, 20.23], [0.0, 0.01, 20.61], [2.74, 0.41, 21.29], [3.65, 1.92, 21.36], [1.92, 1.94, 21.45], [0.0, 7.15, 6.52], [-0.82, 5.73, 6.52], [0.81, 5.73, 6.52], [-2.69, 7.76, 7.27], [-2.69, 9.21, 7.48], [-3.94, 7.03, 7.48], [-1.43, 7.03, 7.48], [-0.0, 7.86, 8.14], [-1.43, 5.38, 8.14], [1.43, 5.38, 8.14], [-2.69, 4.65, 8.43], [0.0, 5.19, 9.17], [0.88, 6.71, 9.17], [-0.88, 6.71, 9.17], [-2.69, 8.78, 10.48], [-3.58, 7.24, 10.48], [-1.8, 7.24, 10.48], [-2.69, 4.65, 11.31], [-2.69, 6.12, 11.54], [-1.27, 8.57, 11.54], [-4.1, 8.57, 11.54], [0.0, 4.73, 12.18], [1.27, 6.94, 12.18], [-1.27, 6.94, 12.18], [0.0, 6.2, 12.41], [-2.69, 6.73, 13.24], [-1.8, 8.27, 13.24], [-3.58, 8.27, 13.24], [-2.69, 5.68, 14.57], [-0.89, 8.79, 14.57], [-4.48, 8.79, 14.57], [0.0, 6.2, 15.4], [0.0, 7.68, 15.62], [-1.27, 5.47, 15.62], [1.27, 5.47, 15.62], [-2.69, 6.28, 16.27], [-1.41, 8.49, 16.27], [-3.96, 8.49, 16.27], [-2.69, 7.75, 16.5], [0.0, 8.27, 17.31], [-1.79, 5.15, 17.32], [1.8, 5.16, 17.34], [0.02, 7.19, 18.6], [-0.87, 5.64, 18.65], [0.91, 5.65, 18.69], [-2.67, 7.76, 19.31], [-2.7, 9.22, 19.6], [-3.93, 7.04, 19.61], [-1.42, 7.01, 19.6], [-0.03, 7.85, 20.23], [-1.42, 5.4, 20.37], [1.42, 5.43, 20.45], [-2.69, 4.65, 20.6], [-0.05, 5.35, 21.45], [0.79, 6.84, 21.36], [-0.95, 6.81, 21.28], [8.06, 2.49, 6.52], [7.24, 1.08, 6.52], [8.87, 1.08, 6.52], [5.37, 3.1, 7.27], [5.37, 4.55, 7.48], [4.12, 2.38, 7.48], [6.63, 2.38, 7.48], [8.06, 3.2, 8.14], [6.63, 0.73, 8.14], [9.49, 0.73, 8.14], [5.37, 0.0, 8.43], [8.06, 0.53, 9.17], [8.94, 2.06, 9.17], [7.18, 2.06, 9.17], [5.37, 4.13, 10.48], [4.48, 2.59, 10.48], [6.26, 2.59, 10.48], [5.37, 0.0, 11.31], [5.37, 1.47, 11.54], [6.78, 3.92, 11.54], [3.96, 3.92, 11.54], [8.06, 0.08, 12.18], [9.33, 2.29, 12.18], [6.78, 2.29, 12.18], [8.06, 1.55, 12.41], [5.37, 2.07, 13.24], [6.26, 3.62, 13.24], [4.48, 3.62, 13.24], [5.37, 1.03, 14.57], [7.17, 4.14, 14.57], [3.58, 4.14, 14.57], [8.06, 1.55, 15.4], [8.06, 3.02, 15.62], [6.78, 0.82, 15.62], [9.33, 0.82, 15.62], [5.37, 1.63, 16.27], [6.65, 3.84, 16.27], [4.1, 3.84, 16.27], [5.37, 3.1, 16.5], [8.07, 3.62, 17.35], [6.27, 0.52, 17.32], [9.86, 0.52, 17.35], [8.08, 2.59, 18.7], [7.19, 1.05, 18.63], [8.97, 1.05, 18.71], [5.37, 3.11, 19.45], [5.38, 4.58, 19.74], [4.1, 2.37, 19.69], [6.63, 2.37, 19.69], [8.01, 3.16, 20.46], [6.62, 0.72, 20.26], [9.42, 0.72, 20.47], [-0.02, 9.29, 20.43], [7.92, 0.46, 21.38], [8.75, 1.97, 21.58], [7.03, 1.99, 21.36], [5.37, 7.15, 6.52], [4.56, 5.73, 6.52], [6.19, 5.73, 6.52], [2.69, 7.76, 7.27], [2.69, 9.21, 7.48], [1.43, 7.03, 7.48], [3.94, 7.03, 7.48], [5.37, 7.86, 8.14], [3.94, 5.38, 8.14], [6.8, 5.38, 8.14], [2.69, 4.65, 8.43], [5.37, 5.19, 9.17], [6.26, 6.71, 9.17], [4.49, 6.71, 9.17], [2.69, 8.78, 10.48], [1.8, 7.24, 10.48], [3.58, 7.24, 10.48], [2.69, 4.65, 11.31], [2.69, 6.12, 11.54], [4.1, 8.57, 11.54], [1.27, 8.57, 11.54], [5.37, 4.73, 12.18], [6.65, 6.94, 12.18], [4.1, 6.94, 12.18], [5.37, 6.2, 12.41], [2.69, 6.73, 13.24], [3.58, 8.27, 13.24], [1.8, 8.27, 13.24], [2.69, 5.68, 14.57], [4.48, 8.79, 14.57], [0.89, 8.79, 14.57], [5.37, 6.2, 15.4], [5.37, 7.68, 15.62], [4.1, 5.47, 15.62], [6.65, 5.47, 15.62], [2.69, 6.28, 16.27], [3.96, 8.49, 16.27], [1.41, 8.49, 16.27], [2.69, 7.75, 16.5], [5.37, 8.28, 17.32], [3.58, 5.17, 17.33], [7.17, 5.16, 17.32], [5.36, 7.23, 18.64], [4.47, 5.69, 18.67], [6.25, 5.69, 18.64], [2.69, 7.75, 19.47], [2.68, 9.22, 19.7], [1.41, 7.02, 19.7], [3.97, 7.04, 19.75], [5.41, 7.87, 20.32], [4.0, 5.42, 20.41], [6.83, 5.41, 20.32], [2.71, 4.66, 20.63], [5.46, 5.31, 21.36], [6.37, 6.78, 21.3], [4.66, 6.73, 21.37], [1.24, 5.95, 34.79], [4.73, 5.9, 34.74], [-4.15, 9.04, 34.29], [1.61, 4.09, 32.82], [3.01, 6.97, 32.76], [6.21, 6.75, 32.69], [-2.37, 8.0, 31.26], [3.1, 4.95, 30.78], [4.77, 7.99, 30.72], [-3.96, 9.13, 27.65], [1.3, 6.08, 27.46], [5.0, 6.08, 26.95], [-3.53, 7.4, 25.47], [-0.61, 7.35, 25.58], [2.72, 6.99, 25.42], [4.93, 8.14, 24.07], [-2.63, 7.81, 22.72], [3.2, 4.95, 23.72], [-0.55, 9.05, 34.79], [2.94, 9.0, 34.74], [-0.57, 2.84, 34.29], [-0.18, 7.2, 32.82], [6.59, 0.77, 32.76], [9.79, 0.54, 32.69], [1.21, 1.8, 31.26], [1.31, 8.05, 30.78], [8.35, 1.78, 30.72], [-0.28, 2.96, 27.74], [-0.3, 9.22, 27.55], [3.13, 9.26, 26.93], [0.02, 1.15, 25.7], [3.2, 0.85, 25.76], [6.21, 0.67, 25.16], [8.68, 1.99, 24.06], [1.63, 1.91, 23.77], [1.59, 8.19, 23.15], [3.03, 2.85, 34.79], [6.52, 2.79, 34.74], [-2.36, 5.94, 34.29], [3.4, 0.99, 32.82], [4.8, 3.87, 32.76], [8.0, 3.65, 32.69], [-0.58, 4.9, 31.26], [4.89, 1.85, 30.78], [6.56, 4.88, 30.72], [-2.19, 6.15, 27.59], [3.3, 2.94, 27.69], [6.88, 2.84, 27.03], [-1.73, 4.18, 25.76], [1.55, 3.79, 25.74], [4.73, 3.6, 25.48], [6.81, 4.99, 24.15], [-0.16, 5.13, 23.91], [5.26, 2.17, 23.01]], "largest_force_eV_per_A": 0.083}, "notes_on_the_results": {"warnings": ["Alone, the slab of B₆O has states deep in its gap, as a face that isn't fully reconstructed does. Its bare levels, the dipole and the work may therefore be far from a real surface's, and so may the line-up where the crystals hardly bond.", "The Fermi level has reached r²SCAN's own conduction band, whose carriers hold it back, so the barriers are less sure. The edges are read just behind the relaxed atoms.", "A negative barrier's size isn't reliable, since the edges were corrected after the charge had settled, and the k-mesh misses the band's extremum. It means that there is little or no barrier, and that the other is about the gap.", "The joined cell has rearranged, moving an atom of Te in TaTe₂ by 1.3 Å, and another search could end elsewhere.", "The crystals have begun to react or mix, and the values include that. These atoms have lost at least half of their shortest bonds to their own crystal, and are bonded to the other: 1 Te of TaTe₂ (from Ta to B)."]}, "run_times": ["structure search with the learned potential PET-MAD and D3 (278 atoms): 967 s on 16 vCPUs (AMD EPYC).", "r²SCAN+rVV10 potentials and edges of a bulk crystal in our DFT code (14 atoms): 4 s on 16 vCPUs (AMD EPYC).", "HSE06 band edges of a bulk crystal in our DFT code (14 atoms): 8 s on 16 vCPUs (Intel Xeon).", "r²SCAN+rVV10 relaxation of a slab in our DFT code, 3 runs (54 to 278 atoms): 125 to 1,285 s each on 16 vCPUs (Intel Xeon).", "r²SCAN+rVV10 single point of a slab in our DFT code, 3 runs (54 to 278 atoms): 81 to 998 s each on 16 vCPUs (Intel Xeon)."]}